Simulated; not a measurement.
{"subject": "Diffusion of Cl in place of Si, with one Si vacancy, along the (211) twin boundary of WSi2 (C11b)", "series": ["Vacancies, alone or with a guest, diffusing along the (211) twin boundary of WSi2 (C11b), in which the moving element changes", "Diffusion of Cl in place of Si, with one Si vacancy, along grain boundaries of WSi2 (C11b), in which the boundary changes"], "method": "Plane-wave PAW r²SCAN, at a cutoff of 360 eV, with no spin–orbit coupling, zero-point energy, tunnelling or entropy. The periodic cell has 162 sites and one defect, 8.4 Å from its images. Its size is fixed, as are the atoms at its second boundary, 12.9 Å away. The perfect crystal's cell has 81 sites, and meshes that are about as dense. The perfect crystal's lowest form was also relaxed in r²SCAN in a cell of 432 sites. That changes its lowest energy by -0.59 eV in r²SCAN, -0.48 eV in PBEsol and -0.49 eV in RPBE, and the segregation energies count from there. The perfect crystal's barriers are still the smaller cell's. A learned potential proposed the defect's forms and the hops between them, some of several atoms at once, within about 4.5 Å of the boundary. An optimiser of ours then relaxed on r²SCAN's forces the forms that might be lowest, and the forms and saddles of the lowest routes, aiming at 0.03 eV/Å, on 4 k-points and with a Gaussian smearing of 0.25 eV. Those runs had no spin. It passed by those of the host's hops that the potential, corrected by the case's DFT results, put about 0.3 eV or more under their route's top. Hops in which atoms pass from site to site in a ring round the cell, or that take an antisite about half its width from the rest of the defect, were left out. Each relaxed hop was traced from end to end, in steps that move no atom by more than about 1 Å, so a short one may have no points but its ends and its top. No frequencies were calculated. Each energy is a single point on 27 k-points, with a search for lower electronic states, extrapolated from a smearing of 0.15 eV. There the program solves a few k-points and interpolates to the rest, and the search's trials take a coarser mesh. The other methods are such single points on r²SCAN's deciding structures, on 27 k-points, scaled to their own volume of WSi2: PBEsol (390 eV, lengths × 0.9988) and RPBE (390 eV, lengths × 1.011). Lengths, charges and moments are r²SCAN's. A route is a chain of hops that carries Cl on without end, at least partly along the named direction, and its migration barrier is its highest point over that defect's lowest form. A guest and its vacancy or extra atom travel together, within about half the cell's width, so routes on which they part are left out. Of the host's atoms only Si was sent from site to site, so forms and routes with antisites weren't sought, though any that turned up count. They could raise or lower the barrier. Each migration barrier counts from the lowest state in its own cell, so where the boundary binds the mover it can have a higher one than the crystal and still carry more.", "known_errors": "In random cases without a gap, a second search, twice as hard and on another potential, changed the easiest direction's value by 0.03 eV on average (2% of the mean value), and by over 0.1 eV in 4 of 32, and the other direction's by 0.02 eV on average (1% of the mean value), and by over 0.1 eV in 3 of 32. In tests, mostly of metals' grain boundaries, a new search in a cell of about twice the area changed the easiest direction's value by 0.15 eV on average (8% of the mean value), and by over 0.1 eV in 7 of 12, and the other direction's by 0.13 eV on average (6% of the mean value), and by over 0.1 eV in 3 of 11. One ordered boundary or interface at 0 K isn't a real one, which is more disordered and has many routes. In MoSi2 and WSi2 a defect's energy can converge slowly with the cell's size. So a weak binding's sign may differ at a lower coverage. ", "lab_check": "Too few measurements could be compared to pass or fail our migration barriers in conducting compounds. The mean error of r²SCAN was 1.56 eV for 3 loosely measured activation energies of guests in films of TiN (205% of their size, with all of ours too high). Such measurements disagree widely, and a film may have open gaps between its grains.", "clean_boundary": {"method": "r²SCAN", "crystal": "C11b", "disorientation_deg": 42.16, "energy_J_m2": 1.596, "excess_volume_A": 0.22, "work_of_separation_J_m2": 3.33, "roomiest_hole_radius_A": 2.23, "roomiest_hole_radius_in_the_bulk_A": 1.74, "repeat_in_coincidence_cells": 1, "found_by": "A search of 1,173 trials on interatomic potentials, ranked by the learned PET-MAD, varied the grains' slide, the boundary's number of atoms and its repeat, at the crystal's composition. r²SCAN relaxed the lowest candidates, and this is the lowest of those that ended soundly, or the simplest that ties with it."}, "in_the_perfect_crystal": [{"defect": "Cl in place of Si, with one Si vacancy", "searched": {"PET-MAD": {"starts": 42, "forms": 11, "paths": 21}, "r²SCAN": {"forms": 3, "paths": 2}}, "forms": [{"form": "A", "Cl": {"neighbours_A": {"W": [2.42, 2.42, 2.42, 2.42]}, "next_atom_beyond_those_A": 3.1, "Voronoi_volume_A3": 17.0, "from_the_nearest_Si_site_A": 0.84, "Bader_charge_e": -0.74}, "emptiest_Si_site_before_it_was_emptied": {"neighbours_A": {"Si": [2.58, 2.63, 2.63, 2.63, 2.63, 3.21, 3.21, 3.21, 3.21], "W": [2.61, 2.61, 2.61, 2.61, 2.61]}, "next_atom_beyond_those_A": 4.12, "Voronoi_volume_A3": 13.4}, "nearest_atom_to_that_site_now_A": 1.73, "Cl_to_that_A": 1.73, "over_the_lowest_form_eV": {"r²SCAN": 0.0}}, {"form": "B", "Cl": {"neighbours_A": {"W": [2.43, 2.45, 2.57, 2.98], "Si": [2.52, 2.74, 2.87, 2.88, 2.93]}, "next_atom_beyond_those_A": 3.06, "Voronoi_volume_A3": 16.1, "from_the_nearest_Si_site_A": 0.5, "Bader_charge_e": -0.71}, "emptiest_Si_site_before_it_was_emptied": {"neighbours_A": {"Si": [2.58, 2.63, 2.63, 2.63, 2.63, 3.21, 3.21, 3.21, 3.21], "W": [2.61, 2.61, 2.61, 2.61, 2.61]}, "next_atom_beyond_those_A": 4.12, "Voronoi_volume_A3": 13.4}, "nearest_atom_to_that_site_now_A": 2.16, "Cl_to_that_A": 2.16, "over_the_lowest_form_eV": {"r²SCAN": 0.22}}, {"form": "C", "Cl": {"neighbours_A": {"W": [2.48, 2.48, 2.54, 2.9, 2.9], "Si": [2.56, 2.56, 2.73, 2.84, 2.84]}, "next_atom_beyond_those_A": 3.22, "Voronoi_volume_A3": 14.5, "from_the_nearest_Si_site_A": 0.3, "Bader_charge_e": -0.75}, "emptiest_Si_site_before_it_was_emptied": {"neighbours_A": {"Si": [2.58, 2.63, 2.63, 2.63, 2.63, 3.21, 3.21, 3.21, 3.21], "W": [2.61, 2.61, 2.61, 2.61, 2.61]}, "next_atom_beyond_those_A": 4.12, "Voronoi_volume_A3": 13.4}, "nearest_atom_to_that_site_now_A": 2.44, "Cl_to_that_A": 2.92, "over_the_lowest_form_eV": {"r²SCAN": 1.06}}], "main_hops": [{"hop": 1, "between_forms": ["B", "B"], "atoms_that_move_A": [["Cl", 1.72]], "Cl_at_the_top": {"neighbours_A": {"W": [2.32, 2.32], "Si": [2.69, 2.69, 2.7, 2.7]}, "next_atom_beyond_those_A": 3.27, "Voronoi_volume_A3": 17.2, "Bader_charge_e": -0.73}, "top_over_its_two_ends_eV": {"r²SCAN": [0.71, 0.71]}, "top_over_the_lowest_form_eV": {"r²SCAN": 0.93}}, {"hop": 2, "between_forms": ["B", "C"], "atoms_that_move_A": [["Si", 2.53]], "Si_at_the_top": {"neighbours_A": {"Si": [2.32, 2.45], "W": [2.38, 2.47, 2.58], "Cl": [2.65]}, "next_atom_beyond_those_A": 2.99, "Voronoi_volume_A3": 15.8, "Bader_charge_e": 0.07}, "top_over_its_two_ends_eV": {"r²SCAN": [1.34, 0.51]}, "top_over_the_lowest_form_eV": {"r²SCAN": 1.56}}], "lowest_route_in_any_direction": {"hops_in_a_repeat": 10, "repeat_A": 4.54, "highest_hop": 2, "migration_barrier_eV": {"r²SCAN": 1.56, "PBEsol": 1.37, "RPBE": 1.36}}}], "at_the_boundary": [{"defect": "Cl in place of Si, with one Si vacancy", "searched": {"PET-MAD": {"starts": 169, "forms": 138, "paths": 164}, "r²SCAN": {"forms": 8, "paths": 5, "further_tops_looked_at": 4}}, "forms": [{"form": "A", "Cl": {"height_A": 0.16, "neighbours_A": {"Si": [2.24], "W": [2.38, 2.48, 2.6]}, "next_atom_beyond_those_A": 3.12, "Voronoi_volume_A3": 18.2, "from_the_nearest_Si_site_A": 0.92, "Bader_charge_e": -0.82}, "emptiest_Si_site_before_it_was_emptied": {"height_A": 1.21, "neighbours_A": {"Si": [2.43, 2.51, 2.62, 2.67, 2.73], "W": [2.48, 2.6, 2.61, 2.67]}, "next_atom_beyond_those_A": 3.06, "Voronoi_volume_A3": 13.9}, "nearest_atom_to_that_site_now_A": 1.84, "Cl_to_that_A": 1.84, "over_the_lowest_form_eV": {"r²SCAN": 0.0}}, {"form": "B", "Cl": {"height_A": 0.04, "neighbours_A": {"Si": [2.25], "W": [2.41, 2.47, 2.63]}, "next_atom_beyond_those_A": 3.33, "Voronoi_volume_A3": 19.1, "from_the_nearest_Si_site_A": 1.22, "Bader_charge_e": -0.81}, "emptiest_Si_site_before_it_was_emptied": {"height_A": 1.21, "neighbours_A": {"Si": [2.43, 2.51, 2.62, 2.67, 2.73], "W": [2.48, 2.6, 2.61, 2.67]}, "next_atom_beyond_those_A": 3.06, "Voronoi_volume_A3": 13.9}, "nearest_atom_to_that_site_now_A": 1.69, "Cl_to_that_A": 1.69, "host_atoms_well_off_their_sites": 2, "over_the_lowest_form_eV": {"r²SCAN": 0.04}}, {"form": "C", "Cl": {"height_A": 0.94, "neighbours_A": {"W": [2.46, 2.57, 2.69, 2.84], "Si": [2.76, 2.84, 2.86, 2.92, 3.14]}, "next_atom_beyond_those_A": 3.3, "Voronoi_volume_A3": 18.0, "from_the_nearest_Si_site_A": 0.35, "Bader_charge_e": -0.69}, "emptiest_Si_site_before_it_was_emptied": {"height_A": 1.21, "neighbours_A": {"Si": [2.43, 2.51, 2.62, 2.67, 2.73], "W": [2.48, 2.6, 2.61, 2.67]}, "next_atom_beyond_those_A": 3.06, "Voronoi_volume_A3": 13.9}, "nearest_atom_to_that_site_now_A": 2.16, "Cl_to_that_A": 2.16, "over_the_lowest_form_eV": {"r²SCAN": 0.69}}, {"form": "D", "Cl": {"height_A": 0.7, "neighbours_A": {"W": [2.39, 2.47, 2.51], "Si": [2.63, 2.89]}, "next_atom_beyond_those_A": 3.04, "Voronoi_volume_A3": 18.1, "from_the_nearest_Si_site_A": 0.99, "Bader_charge_e": -0.71}, "emptiest_Si_site_before_it_was_emptied": {"height_A": 1.21, "neighbours_A": {"Si": [2.43, 2.51, 2.62, 2.67, 2.73], "W": [2.48, 2.6, 2.61, 2.67]}, "next_atom_beyond_those_A": 3.06, "Voronoi_volume_A3": 13.9}, "nearest_atom_to_that_site_now_A": 1.83, "Cl_to_that_A": 1.83, "over_the_lowest_form_eV": {"r²SCAN": 0.72}}, {"form": "E", "Cl": {"height_A": 0.04, "neighbours_A": {"W": [2.34, 2.41, 2.89], "Si": [2.63, 2.65, 2.77, 2.8, 2.89]}, "next_atom_beyond_those_A": 3.02, "Voronoi_volume_A3": 15.8, "from_the_nearest_Si_site_A": 0.33, "Bader_charge_e": -0.69}, "emptiest_Si_site_before_it_was_emptied": {"height_A": 2.45, "neighbours_A": {"Si": [2.58, 2.59, 2.64, 2.66, 2.78, 3.09, 3.18, 3.2, 3.24], "W": [2.58, 2.61, 2.62, 2.63, 2.74]}, "next_atom_beyond_those_A": 4.09, "Voronoi_volume_A3": 13.9}, "nearest_atom_to_that_site_now_A": 2.43, "Cl_to_that_A": 4.9, "over_the_lowest_form_eV": {"r²SCAN": 1.76}}], "main_hops": [{"hop": 1, "between_forms": ["D", "C"], "atoms_that_move_A": [["Si", 2.61], ["Cl", 1.61]], "Cl_at_the_top": {"height_A": 1.21, "neighbours_A": {"Si": [2.28, 2.59, 2.65], "W": [2.52, 2.56, 2.57]}, "next_atom_beyond_those_A": 3.01, "Voronoi_volume_A3": 15.6, "Bader_charge_e": -0.84}, "top_over_its_two_ends_eV": {"r²SCAN": [1.49, 1.52]}, "top_over_the_lowest_form_eV": {"r²SCAN": 2.21}}, {"hop": 2, "between_forms": ["A", "E"], "atoms_that_move_A": [["Si", 2.44], ["Si", 2.43]], "Si_at_the_top": {"height_A": 2.11, "neighbours_A": {"W": [2.4, 2.41, 2.46, 2.46]}, "next_atom_beyond_those_A": 2.87, "Voronoi_volume_A3": 17.1, "Bader_charge_e": -0.04}, "top_over_its_two_ends_eV": {"r²SCAN": [2.63, 0.88]}, "top_over_the_lowest_form_eV": {"r²SCAN": 2.63}}], "lowest_route_along_[1-20]": {"hops_in_a_repeat": 6, "repeat_A": {"[1-20]": 2.15, "[21-5]": 3.97}, "highest_hop": 2, "migration_barrier_eV": {"r²SCAN": 2.63, "PBEsol": 2.17, "RPBE": 2.09}}, "lowest_route_along_[21-5]": {"hops_in_a_repeat": 6, "repeat_A": {"[1-20]": 2.15, "[21-5]": 3.97}, "highest_hop": 2, "migration_barrier_eV": {"r²SCAN": 2.63, "PBEsol": 2.17, "RPBE": 2.09}}}], "result": {"in the perfect crystal": {"migration_barrier_eV": {"r²SCAN": 1.56, "PBEsol": 1.37, "RPBE": 1.36}}, "along [1-20]": {"migration_barrier_eV": {"r²SCAN": 2.63, "PBEsol": 2.17, "RPBE": 2.09}}, "along [21-5]": {"migration_barrier_eV": {"r²SCAN": 2.63, "PBEsol": 2.17, "RPBE": 2.09}}, "segregation_energy_eV_negative_if_bound": {"r²SCAN": -1.85, "PBEsol": -1.62, "RPBE": -1.54}, "easiest_direction_less_the_perfect_crystal_eV": {"r²SCAN": 1.07, "PBEsol": 0.81, "RPBE": 0.73}, "agreement": "The methods agree on the sign. In r²SCAN, PBEsol and RPBE the migration barrier is higher along the boundary. They span 0.34 eV, or 32% of the largest.", "log10_rates": {"about": "The common logarithm of (kT/h) exp(−E/kT), per second, with that migration barrier as E. The prefactor is assumed, and entropies and correlation are left out, so it may be off by a few powers of ten. It's for a defect that is already there.", "at_100_C": {"easiest direction": {"r²SCAN": -22.6, "PBEsol": -16.4, "RPBE": -15.3, "spread": 7.3}, "perfect crystal": {"r²SCAN": -8.2, "PBEsol": -5.6, "RPBE": -5.5, "spread": 2.7}}, "at_400_C": {"easiest direction": {"r²SCAN": -6.5, "PBEsol": -3.1, "RPBE": -2.5, "spread": 4.0}, "perfect crystal": {"r²SCAN": 1.5, "PBEsol": 2.9, "RPBE": 3.0, "spread": 1.5}}}}, "structures": {"of": "Cl in place of Si, with one Si vacancy, at the boundary, relaxed in r²SCAN", "cell_A": [[9.3358, 3.9674, 0.0], [-2.8725, 7.9348, 0.0], [0.0, 0.0, 25.8618]], "boundary_at_z_A": 12.93, "symbols": "W W W W W W W W W Si Si Si Si Si Si Si Si Si Si Si Si Si Si Si Si Si Si W W W W W W W W W W W W W W W W W W W W W W W W W W W W W W W W W W W W W W W W W W W W W Si Si Si Si Si Si Si Si Si Si Si Si Si Si Si Si Si Si Si Si Si Si Si Si Si Si Si Si Si Si Si Si Si Si Si Si Si Si Si Si Si Si Si Si Si Si Si Si Si Si Si Si Si Si Si Si Si Si Si Si Si Si Si Si Si Si Si Si Si Si Si Si Si Si Si Si Si Si Si Si Si Si Si Si Si Si Si Si Cl", "lowest_form_A": [[5.83, -1.08, 0.0], [2.89, -0.89, 1.57], [2.89, -0.89, 24.29], [7.98, 2.88, 0.0], [5.04, 3.08, 1.57], [5.04, 3.08, 24.29], [10.14, 6.85, 0.0], [7.2, 7.05, 1.57], [7.2, 7.05, 24.29], [1.05, 0.14, 0.0], [3.85, -2.56, 0.0], [2.86, 1.69, 1.21], [5.04, 0.48, 1.99], [5.04, 0.48, 23.87], [2.86, 1.69, 24.65], [3.21, 4.11, 0.0], [6.0, 1.41, 0.0], [5.01, 5.66, 1.21], [7.2, 4.45, 1.99], [7.2, 4.45, 23.87], [5.01, 5.66, 24.65], [5.36, 8.08, 0.0], [8.16, 5.38, 0.0], [7.16, 9.62, 1.21], [9.35, 8.41, 1.99], [9.35, 8.41, 23.87], [7.16, 9.62, 24.65], [2.14, 3.31, 2.96], [4.3, -0.4, 4.34], [1.43, -0.13, 5.76], [5.72, 0.12, 7.17], [2.85, 0.4, 8.56], [5.01, -3.34, 9.98], [4.23, 0.97, 11.34], [1.34, 1.09, 12.93], [4.31, 0.88, 14.51], [5.08, -3.32, 15.92], [2.9, 0.4, 17.26], [5.76, 0.12, 18.7], [1.46, -0.13, 20.09], [4.32, -0.4, 21.52], [2.15, 3.31, 22.9], [4.29, 7.28, 2.96], [6.46, 3.57, 4.34], [3.58, 3.84, 5.77], [7.88, 4.1, 7.15], [5.01, 4.37, 8.58], [7.18, 0.65, 9.94], [6.45, 4.82, 11.36], [3.57, 5.01, 12.96], [6.5, 4.83, 14.48], [7.22, 0.65, 15.92], [5.06, 4.36, 17.27], [7.92, 4.09, 18.7], [3.61, 3.83, 20.1], [6.48, 3.57, 21.52], [4.31, 7.28, 22.9], [6.45, 11.25, 2.95], [8.61, 7.54, 4.34], [5.74, 7.8, 5.76], [10.03, 8.07, 7.16], [7.16, 8.32, 8.56], [9.34, 4.61, 9.96], [8.51, 8.79, 11.32], [5.73, 9.05, 12.93], [8.6, 8.8, 14.48], [9.38, 4.62, 15.9], [7.21, 8.32, 17.27], [10.07, 8.06, 18.7], [5.77, 7.8, 20.1], [8.63, 7.53, 21.52], [6.46, 11.25, 22.9], [5.06, -2.06, 2.45], [2.13, 0.74, 3.43], [4.31, 2.17, 3.86], [4.29, -2.95, 4.85], [1.44, 2.44, 5.27], [3.57, 1.27, 6.24], [3.58, -1.27, 6.71], [5.72, -2.44, 7.67], [2.85, 2.97, 8.14], [2.88, -2.17, 9.12], [4.99, -0.77, 9.57], [2.09, 2.07, 10.48], [2.18, -0.51, 10.93], [3.28, 2.58, 12.96], [4.2, -1.87, 14.21], [2.15, -0.48, 14.9], [2.14, 2.06, 15.36], [5.09, -0.76, 16.33], [2.89, -2.18, 16.79], [2.91, 2.94, 17.77], [5.77, -2.44, 18.2], [3.62, -1.27, 19.16], [3.61, 1.26, 19.62], [1.46, 2.44, 20.59], [4.32, -2.95, 21.02], [4.33, 2.17, 22.0], [2.14, 0.74, 22.43], [5.07, -2.06, 23.42], [7.21, 1.9, 2.45], [4.28, 4.71, 3.43], [6.46, 6.14, 3.86], [6.45, 1.02, 4.85], [3.59, 6.41, 5.28], [5.73, 5.24, 6.24], [5.73, 2.7, 6.7], [7.88, 1.53, 7.66], [5.01, 6.91, 8.1], [5.0, 1.8, 9.05], [7.19, 3.22, 9.51], [4.23, 6.02, 10.52], [4.3, 3.48, 10.94], [6.49, 2.23, 11.72], [8.29, 3.78, 12.88], [5.48, 6.54, 12.92], [6.54, 2.22, 14.14], [4.36, 3.48, 14.92], [4.33, 6.02, 15.34], [7.24, 3.21, 16.34], [5.05, 1.79, 16.79], [5.06, 6.91, 17.76], [7.92, 1.52, 18.2], [5.77, 2.7, 19.16], [5.76, 5.23, 19.62], [3.62, 6.41, 20.59], [6.47, 1.01, 21.02], [6.48, 6.14, 22.0], [4.3, 4.71, 22.44], [7.22, 1.9, 23.42], [9.37, 5.87, 2.45], [6.43, 8.68, 3.42], [8.62, 10.11, 3.86], [8.6, 4.99, 4.84], [5.74, 10.37, 5.27], [7.88, 9.2, 6.24], [7.89, 6.66, 6.7], [10.04, 5.5, 7.66], [7.18, 10.88, 8.1], [7.16, 5.75, 9.07], [9.33, 7.19, 9.49], [6.4, 10.0, 10.46], [6.43, 7.46, 10.95], [8.62, 6.24, 11.7], [10.53, 7.95, 12.55], [7.67, 10.48, 12.9], [8.69, 6.24, 14.14], [6.46, 7.44, 14.9], [6.46, 9.99, 15.36], [9.39, 7.18, 16.34], [7.2, 5.75, 16.78], [7.21, 10.88, 17.76], [10.07, 5.49, 18.2], [7.92, 6.66, 19.15], [7.92, 9.2, 19.62], [5.77, 10.37, 20.59], [8.63, 4.98, 21.02], [8.64, 10.11, 22.0], [6.45, 8.68, 22.44], [9.38, 5.87, 23.42], [5.34, -0.58, 12.77]], "top_of_the_easiest_route_A": [[5.83, -1.08, 0.0], [2.89, -0.89, 1.57], [2.89, -0.89, 24.29], [7.98, 2.88, 0.0], [5.04, 3.08, 1.57], [5.04, 3.08, 24.29], [10.14, 6.85, 0.0], [7.2, 7.05, 1.57], [7.2, 7.05, 24.29], [1.05, 0.14, 0.0], [3.85, -2.56, 0.0], [2.86, 1.69, 1.21], [5.04, 0.48, 1.99], [5.04, 0.48, 23.87], [2.86, 1.69, 24.65], [3.21, 4.11, 0.0], [6.0, 1.41, 0.0], [5.01, 5.66, 1.21], [7.2, 4.45, 1.99], [7.2, 4.45, 23.87], [5.01, 5.66, 24.65], [5.36, 8.08, 0.0], [8.16, 5.38, 0.0], [7.16, 9.62, 1.21], [9.35, 8.41, 1.99], [9.35, 8.41, 23.87], [7.16, 9.62, 24.65], [2.15, 3.31, 2.95], [4.32, -0.4, 4.34], [1.45, -0.13, 5.75], [5.77, 0.13, 7.15], [2.93, 0.37, 8.53], [5.07, -3.24, 10.02], [4.48, 0.89, 11.41], [1.26, 1.1, 13.09], [4.3, 0.88, 14.5], [5.02, -3.31, 15.88], [2.86, 0.4, 17.26], [5.73, 0.12, 18.7], [1.43, -0.13, 20.1], [4.3, -0.4, 21.52], [2.14, 3.31, 22.91], [4.3, 7.28, 2.95], [6.47, 3.56, 4.33], [3.61, 3.84, 5.77], [7.92, 4.09, 7.13], [5.05, 4.37, 8.57], [7.24, 0.66, 9.93], [6.47, 4.82, 11.36], [3.5, 5.02, 12.95], [6.45, 4.82, 14.52], [7.19, 0.66, 15.94], [5.01, 4.36, 17.28], [7.89, 4.1, 18.72], [3.58, 3.84, 20.1], [6.46, 3.57, 21.52], [4.3, 7.28, 22.91], [6.46, 11.25, 2.95], [8.63, 7.54, 4.33], [5.77, 7.8, 5.75], [10.07, 8.07, 7.15], [7.2, 8.32, 8.56], [9.27, 4.6, 9.9], [8.58, 8.68, 11.35], [5.75, 9.03, 12.95], [8.53, 8.8, 14.51], [9.33, 4.62, 15.93], [7.17, 8.32, 17.29], [10.04, 8.06, 18.7], [5.74, 7.8, 20.1], [8.62, 7.54, 21.52], [6.45, 11.25, 22.91], [5.07, -2.06, 2.45], [2.14, 0.74, 3.43], [4.32, 2.17, 3.87], [4.32, -2.95, 4.85], [1.46, 2.44, 5.28], [3.6, 1.28, 6.25], [3.62, -1.28, 6.71], [5.75, -2.45, 7.68], [2.85, 2.94, 8.23], [2.85, -2.16, 9.12], [5.09, -0.77, 9.54], [2.15, 0.8, 10.82], [3.97, -1.64, 11.64], [3.25, 2.55, 12.82], [4.16, -1.79, 14.08], [2.1, -0.51, 14.89], [2.1, 2.06, 15.38], [5.04, -0.76, 16.32], [2.85, -2.18, 16.78], [2.87, 2.95, 17.76], [5.73, -2.44, 18.19], [3.59, -1.27, 19.16], [3.58, 1.27, 19.62], [1.44, 2.44, 20.59], [4.3, -2.95, 21.02], [4.31, 2.17, 22.0], [2.13, 0.74, 22.44], [5.06, -2.06, 23.41], [7.22, 1.9, 2.45], [4.29, 4.71, 3.44], [6.48, 6.14, 3.86], [6.47, 1.02, 4.84], [3.61, 6.4, 5.28], [5.76, 5.23, 6.23], [5.76, 2.69, 6.7], [7.93, 1.53, 7.65], [5.05, 6.91, 8.09], [5.04, 1.79, 9.07], [7.22, 3.2, 9.48], [4.32, 6.02, 10.49], [4.29, 3.47, 10.91], [6.62, 2.31, 11.7], [8.31, 3.78, 12.99], [5.52, 6.49, 12.92], [6.5, 2.29, 14.16], [4.27, 3.47, 14.88], [4.28, 6.02, 15.36], [7.19, 3.21, 16.37], [5.01, 1.79, 16.79], [5.02, 6.91, 17.77], [7.89, 1.53, 18.21], [5.74, 2.7, 19.16], [5.73, 5.23, 19.63], [3.59, 6.41, 20.59], [6.45, 1.01, 21.02], [6.46, 6.14, 22.0], [4.28, 4.71, 22.44], [7.22, 1.9, 23.42], [9.38, 5.87, 2.45], [6.45, 8.68, 3.42], [8.64, 10.11, 3.87], [8.63, 4.99, 4.84], [5.77, 10.37, 5.26], [7.92, 9.2, 6.24], [7.93, 6.66, 6.7], [10.08, 5.49, 7.66], [7.22, 10.88, 8.1], [7.2, 5.77, 9.06], [9.5, 7.14, 9.54], [6.52, 10.01, 10.44], [6.44, 7.43, 10.94], [8.66, 6.19, 11.69], [10.39, 7.75, 12.92], [7.73, 10.53, 12.7], [8.59, 6.24, 14.18], [6.4, 7.45, 14.92], [6.42, 10.01, 15.36], [9.34, 7.19, 16.35], [7.16, 5.76, 16.8], [7.18, 10.88, 17.77], [10.04, 5.5, 18.21], [7.89, 6.66, 19.17], [7.89, 9.2, 19.63], [5.75, 10.37, 20.6], [8.61, 4.99, 21.02], [8.62, 10.11, 22.0], [6.44, 8.68, 22.44], [9.37, 5.87, 23.42], [5.89, -0.21, 12.97]]}, "run_times": ["search for forms and paths on the learned potential PET-MAD (161 atoms): 1,620 s on 16 vCPUs (Intel Xeon).", "r²SCAN relaxations of forms, paths and saddles in the DFT code, 19 runs (80 to 161 atoms): 103 to 1,352 s each on 8 vCPUs (AMD EPYC, Intel Xeon).", "search for forms and paths on the learned potential PET-MAD, 8 runs (80 to 161 atoms): 2 to 302 s each on 8 vCPUs (AMD EPYC, Intel Xeon).", "r²SCAN single point, with a search for lower electronic states, in the DFT code, 10 runs (161 to 432 atoms): 28 to 55 s each on one H100.", "PBEsol stresses of the perfect crystal, for its lattice, in the DFT code (3 atoms): 22 s on 16 vCPUs (AMD EPYC).", "PBEsol single point, with a search for lower electronic states, in the DFT code, 5 runs (161 to 432 atoms): 18 to 32 s each on one H100.", "RPBE stresses of the perfect crystal, for its lattice, in the DFT code (3 atoms): 25 s on 16 vCPUs (AMD EPYC).", "RPBE single point, with a search for lower electronic states, in the DFT code, 5 runs (161 to 432 atoms): 19 to 35 s each on one H100.", "PBEsol single point, with a search for lower electronic states, in the DFT code (162 atoms): 316 s on 16 vCPUs (AMD EPYC).", "RPBE single point, with a search for lower electronic states, in the DFT code (162 atoms): 267 s on 16 vCPUs (AMD EPYC).", "r²SCAN single point, with a search for lower electronic states, in the DFT code, 7 runs (80 to 81 atoms): 224 to 698 s each on 8 vCPUs (AMD EPYC, AMD EPYC 9755, Intel Xeon).", "PBEsol single point, with a search for lower electronic states, in the DFT code, 4 runs (80 to 81 atoms): 89 to 168 s each on 8 vCPUs (AMD EPYC, AMD EPYC 9755).", "RPBE single point, with a search for lower electronic states, in the DFT code, 4 runs (80 to 81 atoms): 149 to 192 s each on 8 vCPUs (AMD EPYC).", "r²SCAN relaxation (80 atoms): 43 s on 8 vCPUs (AMD EPYC).", "r²SCAN relaxation (431 atoms): 20 s on one H100."]}